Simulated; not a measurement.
{"reaction": "Co(CH2CHCH2)(CO)3 + AlI3 → CoI(CO)3 + Al(CH2CHCH2)I2", "what": "Exchange of ligands in the gas: CH2CHCH2 on Co changes places with I on the Al of AlI3.", "abbreviations": {"CH2CHCH2": "allyl"}, "about": "One reaction of two uncharged molecules in the gas. The first is a precursor for atomic layer or chemical vapour deposition, a fragment of one or the product of its earlier exchanges, and the other a co-reactant, etchant, by-product or radical that it may meet. Such reactions run where doses overlap, and are only analogues of those on a surface. The reaction was listed by rule, so the same pair may react faster in another way, and its molecules may never have been made. Each is taken as a monomer, though some, such as BH3 and many of Al's, dimerise. Formulas show which atoms are joined, and no multiple bonds.", "method": {"program": "PySCF 2.15.1, in Gaussian basis sets with density fitting. Elements beyond Kr have scalar-relativistic core potentials, and lighter ones no relativity.", "search": "The learned potential OrbMol-v2 searched each molecule's shapes, conformers and spins. It sought the path from random guesses with the bonds half made, and by drawing the free molecules together, and followed each saddle down on both sides. Isomers of one complex are taken to interconvert freely.", "structures": "The lowest few forms of each molecule and the lowest path's saddles were relaxed in ωB97X-D3(BJ), in def2-TZVP with def2-SVP on C and H. So were that path's intermediates, and the reactants' complex and the deepest one where the potential binds them by over 34 kJ/mol, in one whole spin. That functional also gave the harmonic vibrations (by finite differences), the dipoles, the Mayer bond orders and the Hirshfeld charges, whose free atoms are spherical, spin-restricted Hartree–Fock ones. A structure that is marked as repeated is ωB97X-V's instead, as are its vibrations.", "energies": "Single points on those structures in def2-TZVPD, with no counterpoise correction. ωB97M-V is the main method, and each molecule has the spin that is lowest in it. Open shells are unrestricted, and so is a singlet saddle, pair's complex or molecule with a partly filled d shell, where ωB97X-D3(BJ) finds that lower. Those states were tested for stability only in that functional, from which the others start. The d⁰ molecules of Cr, Ru and Os were tested too, unless a doubt says otherwise, but are taken as open shells only where all four functionals prefer that by 8 kJ/mol or more, since exact exchange favours it. Other singlet molecules are restricted and untested. r²SCAN has no exact exchange, and usually puts barriers too low. Spin–orbit coupling is left out, but for the levels of free O, OH and halogen atoms, which are from separate first-order PBE0 runs in our DFT code.", "CCSD(T)": "On restricted Hartree–Fock orbitals with a frozen core, in def2-TZVPP, plus MP2's change on going to def2-QZVPP. It isn't extrapolated to a complete basis. Transition metals' outer s and p shells, and the d shells of Ga to Br and In to I, are correlated in these valence bases with no counterpoise correction, which overbinds their saddles and complexes (by up to 26 kJ/mol, or 39%, in a few tests in MP2).", "thermal_terms": "Ideal gases at 1 bar, of rigid rotors with unscaled harmonic vibrations, each in one conformer. The entropy of modes under about 100 cm⁻¹ is damped by Grimme's formula. All the methods share these terms.", "rates": "Transition-state theory from the free reactants over each saddle, with Eckart's tunnelling. That is in series with their meeting, as hard spheres 5 Å across, and with the products' parting, by detailed balance with such a meeting (or for a single product, with its falling apart at kT/h). They're forward rates, in the limit of high pressure, with any complex in a steady state. An error of 10 kJ/mol changes one eightfold at 300 °C. The shared entropies' error can be tenfold too, and isn't in the spread."}, "known_errors": ["Against measurements on small molecules, ωB97M-V missed three of our five marks. Its reaction enthalpies are off by 7 kJ/mol on average (8%) in 27 cases with no transition metal, which passed, and by 20 (24%) in 14 with one, which missed. Its 16 rates of abstraction are off threefold on average, which passed. Its 12 other rates are off twentyfold, and their changes between like cases by 106%, which missed. The worst are its only two of transition metals: Ti(NMe2)4 with NH3 is ten million times too slow, for no known reason, and Fe(CO)4 with H2, which changes spin, 20,000 times too fast. Its 20 activation energies are off by 7 kJ/mol (42%), which missed. In that order CCSD(T), which lacks that Ti case, is off by 6%, 16%, elevenfold, eightfold and 21%. Four more cases have no calculated rate. Nearly all the rates are of silanes and germanes, and none is of Mo, W, Ru, Rh or Ir, nor of an exchange between centres, a silylation, an addition to an oxo or a transfer of O.", "In 47 random cases with a rate, most of them small, a separate search from other random starts gave one over ten times higher in 1 (2%), by 300,000 times, and over ten times lower in 2.", "DFT refines only the potential's lowest saddle for a stage, unless that fails. "], "molecules": {"Co(CH2CHCH2)(CO)3": {"spin": "singlet", "reacting_bonds": ["Co–C 1.99 Å, order 0.48; summed over that group's 3 donor atoms, 1.93"], "charges_e": ["Co -0.02"], "dipole_D": 1.75, "symmetry_number": 1}, "AlI3": {"spin": "singlet", "reacting_bonds": ["Al–I 2.43 Å, order 1.29"], "charges_e": ["Al +0.35"], "dipole_D": 0.01, "symmetry_number": 6}, "CoI(CO)3": {"spin": "triplet", "reacting_bonds": ["Co–I 2.45 Å, order 1.01"], "charges_e": ["Co +0.02"], "dipole_D": 4.57, "symmetry_number": 3}, "Al(CH2CHCH2)I2": {"spin": "singlet", "reacting_bonds": ["Al–C 1.95 Å, order 1.01; summed over that group's 3 donor atoms, 1.57"], "charges_e": ["Al +0.38"], "dipole_D": 2.65, "symmetry_number": 1}}, "reaction_enthalpy_at_298_K_kJ_mol": {"ωB97M-V": 14.5, "PW6B95-D3(BJ)": 22.5, "PBE0-D3(BJ)": 32.1, "r²SCAN-D4": 91.9, "CCSD(T)": 101.9, "range": "87.4 kJ/mol, 166% of their mean size", "signs": "agree"}, "of_which_zero_point_kJ_mol": -10.9, "reaction_entropy_at_298_K_J_mol_K": 60.0, "ωB97M-V_reaction_free_energy_at_1_bar_kJ_mol": {"100 °C": -7.4, "200 °C": -12.9, "300 °C": -18.4, "400 °C": -23.9}, "paths": [{"whole_spin": "singlet", "tries": 64, "path": "The lowest found. A lower one may exist.", "stages": [{"imaginary_mode_cm-1": "18i", "enthalpy_over_the_free_reactants_at_298_K_kJ_mol": {"ωB97M-V": 2.4, "PW6B95-D3(BJ)": 2.2, "PBE0-D3(BJ)": 8.4, "r²SCAN-D4": 32.6, "range": "30.4 kJ/mol, 267% of their mean size", "signs": "agree"}, "of_which_zero_point_kJ_mol": 2.2, "entropy_at_298_K_J_mol_K": -197.2, "parting": ["Co–C 2.01 Å, order 0.54; summed over that group's 3 donor atoms, 1.62", "Al–I 2.49 Å, order 1.10"], "forming": ["Co–I 4.01 Å, order 0.00", "Al–C 2.17 Å, order 0.59"], "other_bonds_between_the_two": ["Co–Al 3.04 Å, order 0.14"], "charge_on_the_first_reactants_atoms_e": 0.35, "structure_Å": "Co 0.00 0.00 0.00; C -0.85 1.90 -0.31; H -1.82 1.92 0.20; H -0.21 2.77 -0.14; C -0.71 1.15 -1.49; H 0.05 1.40 -2.23; C -1.52 -0.02 -1.68; H -1.49 -0.35 -2.73; H -2.55 0.06 -1.30; C 0.87 -1.56 0.38; O 1.54 -2.40 0.74; C -0.99 -0.02 1.56; O -1.53 0.05 2.55; C 1.63 0.74 -0.12; O 2.64 1.27 -0.16; Al -1.46 -2.18 -1.54; I 0.61 -2.88 -2.73; I -3.46 -2.59 -2.98; I -1.96 -3.27 0.65"}, {"no_barrier": "On the potential the free products can fall together into an intermediate with both the old and the new bonds with no barrier. ωB97X-D3(BJ) single points at 19 places on that approach, from +48 to -106 kJ/mol over those molecules in their lowest spins, show none over 4 kJ/mol, though one between two of them wouldn't show, and that functional and basis tend to bind more than ωB97M-V does."}], "lowest_complexes_found": [{"what": "the reactants' complex", "enthalpy_over_the_free_reactants_at_298_K_kJ_mol": {"ωB97M-V": -66.7, "PW6B95-D3(BJ)": -68.7, "PBE0-D3(BJ)": -61.7, "r²SCAN-D4": -42.9, "range": "25.8 kJ/mol, 43% of their mean size", "signs": "agree"}, "entropy_at_298_K_J_mol_K": -198.6, "parting": ["Co–C 2.02 Å, order 0.47; summed over that group's 3 donor atoms, 1.96", "Al–I 2.49 Å, order 1.10"], "forming": ["Co–I 4.08 Å, order 0.04", "Al–C 2.98 Å, order 0.07"], "other_bonds_between_the_two": ["Co–Al 2.58 Å, order 0.41"], "charge_on_the_first_reactants_atoms_e": 0.35}]}, {"whole_spin": "triplet", "tries": 64, "path": "The lowest found. A lower one may exist.", "stages": [{"no_barrier": "On the potential the free reactants can fall together into the products' complex with no barrier. ωB97X-D3(BJ) single points at 12 places on that approach, from +69 to -133 kJ/mol over those molecules in their lowest spins, show none over 4 kJ/mol, though one between two of them wouldn't show, and that functional and basis tend to bind more than ωB97M-V does."}]}], "rates": {"whole_spin": "triplet", "no_saddle": "The methods enter only by the reaction's free energy, so their agreement says nothing of the rate's error.", "°C": [100, 200, 300, 400], "log10_rate_constant_cm3_per_molecule_and_s": {"ωB97M-V": [-9.7, -9.7, -9.6, -9.6], "PW6B95-D3(BJ)": [-10.1, -9.8, -9.7, -9.6], "PBE0-D3(BJ)": [-11.2, -10.3, -9.9, -9.7], "r²SCAN-D4": [-19.5, -16.8, -15.0, -13.8], "CCSD(T)": [-20.9, -17.9, -15.9, -14.5], "range": [11.2, 8.2, 6.3, 4.9]}, "ωB97M-V_log10_chance_per_collision": [0.0, 0.0, 0.0, 0.0], "ωB97M-V_limited_at_300_°C_by": "the reactants' meeting, so this is only a ceiling, and the need to line up can make the real rate far lower"}, "doubts": ["Some of these results are doubtful; see the notes after them."], "notes_on_the_results": {"doubts": ["CCSD(T) is unsure for Co(CH2CHCH2)(CO)3, whose T1 diagnostic is 0.052.", "The rate is the triplet path's, which the reactants in their lowest spins can reach only by a change of spin. That crossing wasn't calculated, and can make it far slower.", "The singlet path, which the reactants enter with no crossing, gives a log10 rate constant of -16.8 at 300 °C in ωB97M-V, which is what would remain if they never crossed on the way in."]}, "run_times": ["search over shapes, conformers and spins, with the learned potential OrbMol-v2, 4 runs (4 to 15 atoms): 13 to 78 s each on 4 vCPUs (AMD EPYC, Intel Xeon).", "ωB97X-D3(BJ) relaxations and vibrations, and single points in four functionals, in PySCF, 3 runs (4 to 15 atoms): 127 to 2,497 s each on 8 vCPUs (AMD EPYC).", "ωB97X-D3(BJ) relaxations and vibrations, and single points in four functionals, in PySCF (8 atoms): 2,775 s on 16 vCPUs (AMD EPYC).", "search for a reaction's path, with the learned potential OrbMol-v2, 2 runs (19 atoms): 561 to 691 s each on 16 vCPUs (AMD EPYC).", "ωB97X-D3(BJ) saddle search and vibrations, and single points in four functionals, in PySCF (19 atoms): 4,170 s on 32 vCPUs (AMD EPYC).", "ωB97X-D3(BJ) single points along a path, in PySCF, 2 runs (19 atoms): 1,492 to 3,295 s each on 32 vCPUs (AMD EPYC).", "ωB97X-D3(BJ) relaxation of a complex, its vibrations, and single points in four functionals, in PySCF, 2 runs (19 atoms): 2,835 to 3,257 s each on 32 vCPUs (AMD EPYC).", "ωB97X-V relaxation of a complex, its vibrations, and single points in four functionals, in PySCF (19 atoms): 8,701 s on 32 vCPUs (Intel Xeon).", "CCSD(T) in a triple-zeta basis, and MP2 in that and a quadruple-zeta one, in PySCF, 2 runs (8 to 15 atoms): 4,518 to 8,634 s each on 32 vCPUs (AMD EPYC).", "CCSD(T) in a triple-zeta basis, and MP2 in that and a quadruple-zeta one, in PySCF (4 atoms): 289 s on 8 vCPUs (AMD EPYC).", "CCSD(T) in a triple-zeta basis, and MP2 in that and a quadruple-zeta one, in PySCF (11 atoms): 1,475 s on 16 vCPUs (AMD EPYC)."]}